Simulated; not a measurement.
{"series": "Wet etching by water, helped by F⁻, with 3 further water molecules: Si–N(SiH₃)₂, with NH₂ or OH on the centre", "what_changes": "the number of OH groups on the centre", "about": "These values are gathered from the members' own records, and the series may have further members that aren't given here. A pair of members is compared in the methods that have both. The methods disagree on it if two put it in opposite orders, each by more than any stated margin, and it's otherwise too close to tell if one is within that margin. Signs are counted likewise. A percentage is null where the mean size is within the margin. Agreement between methods doesn't show that they're right.", "quantities": [{"quantity": "the free-energy barrier at 25 °C, in kJ/mol, as the largest rise from the separate reactants, their complex or an intermediate", "methods_and_checks": ["Each cluster is a free molecule, whose name gives the bond that breaks after a dash, or as atoms 1 and 2 of its SMILES, and one step's rate isn't a film's etch rate. The functionals' values are def2-TZVPD single points by PySCF 2.15.1, in SMD water unless another continuum is named, on B3LYP-D4's structures, which a learned potential proposed, and with B3LYP-D4's vibrations. Any CCSD(T) is Psi4 1.11's DLPNO, with MP2's correction to the basis limit and ωB97M-V's solvation. The separate reactants are the cluster alone, and the etchant with its waters, each at 1 mol/L but for water, which is pure. Every method's barrier is along the path whose top is the lowest found by ωB97M-V, though it may start from a minimum beside that path, and every method's highest free energy is on that same path, which needn't be the lowest by the other methods. These calculations missed their check against measurements. ωB97M-V's barriers are 13 kJ/mol (17%) off on average for molecules in water, and order 49 of 53 clearly different pairs rightly, but its differences are about as far off as the measured ones are large. Against films' etch rates it's 27 kJ/mol (30%) off for Si, Ge and their compounds, and 44 (54%) too low for metals' oxides. It orders only 24 of 35 clear pairs of films rightly, and wrongly makes nitride faster than silica in dilute HF, and Ge slower than Si in H₂O₂.", "Water's own path also runs in such a bath, so a barrier above water's doesn't mean that this etchant slows the step."], "members": [{"member": "Si(NH₂)₃–N(SiH₃)₂", "note": "Associative.", "ωB97M-V": 110.7, "PBE0-D3(BJ)": 100.6, "r²SCAN-D4": 90.0, "LC-ωPBE-D3(BJ)": 106.1, "ωB97M-V in C-PCM": 116.1}, {"member": "Si(OH)₃–N(SiH₃)₂", "note": "Direct.", "ωB97M-V": 113.1, "PBE0-D3(BJ)": 112.8, "r²SCAN-D4": 100.2, "LC-ωPBE-D3(BJ)": 117.1, "ωB97M-V in C-PCM": 104.8}], "agreement": {"margin": 4.0, "all methods": {"on_each_member's_sign": {"agree": 2, "disagree": 0}, "on_each_pair's_order": {"agree": 0, "disagree": 1}}, "PBE0-D3(BJ) against ωB97M-V": {"on_each_member's_sign": {"agree": 2, "disagree": 0}, "on_each_pair's_order": {"agree": 0, "disagree": 0, "too_close_to_tell": 1}, "mean_difference": -5.2, "mean_absolute_difference_as_percent_of_the_mean_size": 4.6, "mean_absolute_difference_in_changes_between_members_as_percent_of_their_mean_size": null}, "r²SCAN-D4 against ωB97M-V": {"on_each_member's_sign": {"agree": 2, "disagree": 0}, "on_each_pair's_order": {"agree": 0, "disagree": 0, "too_close_to_tell": 1}, "mean_difference": -16.8, "mean_absolute_difference_as_percent_of_the_mean_size": 15.0, "mean_absolute_difference_in_changes_between_members_as_percent_of_their_mean_size": null}, "LC-ωPBE-D3(BJ) against ωB97M-V": {"on_each_member's_sign": {"agree": 2, "disagree": 0}, "on_each_pair's_order": {"agree": 0, "disagree": 0, "too_close_to_tell": 1}, "mean_difference": -0.3, "mean_absolute_difference_as_percent_of_the_mean_size": 3.8, "mean_absolute_difference_in_changes_between_members_as_percent_of_their_mean_size": null}, "ωB97M-V in C-PCM against ωB97M-V": {"on_each_member's_sign": {"agree": 2, "disagree": 0}, "on_each_pair's_order": {"agree": 0, "disagree": 0, "too_close_to_tell": 1}, "mean_difference": -1.45, "mean_absolute_difference_as_percent_of_the_mean_size": 6.1, "mean_absolute_difference_in_changes_between_members_as_percent_of_their_mean_size": null}}}, {"quantity": "the path's highest free energy above the separate reactants at 25 °C, in kJ/mol", "methods_and_checks": ["Each cluster is a free molecule, whose name gives the bond that breaks after a dash, or as atoms 1 and 2 of its SMILES, and one step's rate isn't a film's etch rate. The functionals' values are def2-TZVPD single points by PySCF 2.15.1, in SMD water unless another continuum is named, on B3LYP-D4's structures, which a learned potential proposed, and with B3LYP-D4's vibrations. Any CCSD(T) is Psi4 1.11's DLPNO, with MP2's correction to the basis limit and ωB97M-V's solvation. The separate reactants are the cluster alone, and the etchant with its waters, each at 1 mol/L but for water, which is pure. Every method's barrier is along the path whose top is the lowest found by ωB97M-V, though it may start from a minimum beside that path, and every method's highest free energy is on that same path, which needn't be the lowest by the other methods. These calculations missed their check against measurements. ωB97M-V's barriers are 13 kJ/mol (17%) off on average for molecules in water, and order 49 of 53 clearly different pairs rightly, but its differences are about as far off as the measured ones are large. Against films' etch rates it's 27 kJ/mol (30%) off for Si, Ge and their compounds, and 44 (54%) too low for metals' oxides. It orders only 24 of 35 clear pairs of films rightly, and wrongly makes nitride faster than silica in dilute HF, and Ge slower than Si in H₂O₂.", "Water's own path also runs in such a bath, so a barrier above water's doesn't mean that this etchant slows the step."], "members": [{"member": "Si(NH₂)₃–N(SiH₃)₂", "ωB97M-V": 110.7, "PBE0-D3(BJ)": 100.6, "r²SCAN-D4": 90.0, "LC-ωPBE-D3(BJ)": 106.1, "ωB97M-V in C-PCM": 116.1}, {"member": "Si(OH)₃–N(SiH₃)₂", "ωB97M-V": 113.1, "PBE0-D3(BJ)": 112.8, "r²SCAN-D4": 100.2, "LC-ωPBE-D3(BJ)": 117.1, "ωB97M-V in C-PCM": 104.8}], "agreement": {"margin": 4.0, "all methods": {"on_each_member's_sign": {"agree": 2, "disagree": 0}, "on_each_pair's_order": {"agree": 0, "disagree": 1}}, "PBE0-D3(BJ) against ωB97M-V": {"on_each_member's_sign": {"agree": 2, "disagree": 0}, "on_each_pair's_order": {"agree": 0, "disagree": 0, "too_close_to_tell": 1}, "mean_difference": -5.2, "mean_absolute_difference_as_percent_of_the_mean_size": 4.6, "mean_absolute_difference_in_changes_between_members_as_percent_of_their_mean_size": null}, "r²SCAN-D4 against ωB97M-V": {"on_each_member's_sign": {"agree": 2, "disagree": 0}, "on_each_pair's_order": {"agree": 0, "disagree": 0, "too_close_to_tell": 1}, "mean_difference": -16.8, "mean_absolute_difference_as_percent_of_the_mean_size": 15.0, "mean_absolute_difference_in_changes_between_members_as_percent_of_their_mean_size": null}, "LC-ωPBE-D3(BJ) against ωB97M-V": {"on_each_member's_sign": {"agree": 2, "disagree": 0}, "on_each_pair's_order": {"agree": 0, "disagree": 0, "too_close_to_tell": 1}, "mean_difference": -0.3, "mean_absolute_difference_as_percent_of_the_mean_size": 3.8, "mean_absolute_difference_in_changes_between_members_as_percent_of_their_mean_size": null}, "ωB97M-V in C-PCM against ωB97M-V": {"on_each_member's_sign": {"agree": 2, "disagree": 0}, "on_each_pair's_order": {"agree": 0, "disagree": 0, "too_close_to_tell": 1}, "mean_difference": -1.45, "mean_absolute_difference_as_percent_of_the_mean_size": 6.1, "mean_absolute_difference_in_changes_between_members_as_percent_of_their_mean_size": null}}}]}